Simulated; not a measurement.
{"reaction": "MoO2(acac)2 + SiH4 → MoH(O)(SiH3O)(acac)2", "what": "Addition in the gas: the Si–H bond of SiH4 adds across Mo=O, with H going to Mo.", "abbreviations": {"acac": "acetylacetonate, C5H7O2"}, "about": "One reaction of two uncharged molecules in the gas. The first is a precursor for atomic layer or chemical vapour deposition, a fragment of one or the product of its earlier exchanges, and the other a co-reactant, etchant, by-product or radical that it may meet. Such reactions run where doses overlap, and are only analogues of those on a surface. The reaction was listed by rule, so the same pair may react faster in another way, and its molecules may never have been made. Each is taken as a monomer, though some, such as BH3 and many of Al's, dimerise. Formulas show which atoms are joined, and no multiple bonds.", "method": {"program": "PySCF 2.15.1, in Gaussian basis sets with density fitting. Elements beyond Kr have scalar-relativistic core potentials, and lighter ones no relativity.", "search": "The learned potential OrbMol-v2 searched each molecule's shapes, conformers and spins. It sought the path from random guesses with the bonds half made, and by drawing the free molecules together, and followed each saddle down on both sides. Isomers of one complex are taken to interconvert freely.", "structures": "The lowest few forms of each molecule and the lowest path's saddles were relaxed in ωB97X-D3(BJ), in def2-TZVP with def2-SVP on C and H. So were that path's intermediates, and the reactants' complex and the deepest one where the potential binds them by over 34 kJ/mol, in one whole spin. That functional also gave the harmonic vibrations (by finite differences), the dipoles, the Mayer bond orders and the Hirshfeld charges, whose free atoms are spherical, spin-restricted Hartree–Fock ones.", "energies": "Single points on those structures in def2-TZVPD, with no counterpoise correction. ωB97M-V is the main method, and each molecule has the spin that is lowest in it. Open shells are unrestricted, and so is a singlet saddle, pair's complex or molecule with a partly filled d shell, where ωB97X-D3(BJ) finds that lower. Those states were tested for stability only in that functional, from which the others start. The d⁰ molecules of Cr, Ru and Os were tested too, unless a doubt says otherwise, but are taken as open shells only where all four functionals prefer that by 8 kJ/mol or more, since exact exchange favours it. Other singlet molecules are restricted and untested. r²SCAN has no exact exchange, and usually puts barriers too low. Spin–orbit coupling is left out, but for the levels of free O, OH and halogen atoms, which are from separate first-order PBE0 runs in our DFT code.", "thermal_terms": "Ideal gases at 1 bar, of rigid rotors with unscaled harmonic vibrations, each in one conformer. The entropy of modes under about 100 cm⁻¹ is damped by Grimme's formula. All the methods share these terms.", "rates": "Transition-state theory from the free reactants over each saddle, with Eckart's tunnelling. That is in series with their meeting, as hard spheres 5 Å across, and with the products' parting, by detailed balance with such a meeting (or for a single product, with its falling apart at kT/h). They're forward rates, in the limit of high pressure, with any complex in a steady state. An error of 10 kJ/mol changes one eightfold at 300 °C. The shared entropies' error can be tenfold too, and isn't in the spread."}, "known_errors": ["Against measurements on small molecules, ωB97M-V missed three of our five marks. Its reaction enthalpies are off by 7 kJ/mol on average (8%) in 27 cases with no transition metal, which passed, and by 20 (24%) in 14 with one, which missed. Its 16 rates of abstraction are off threefold on average, which passed. Its 12 other rates are off twentyfold, and their changes between like cases by 106%, which missed. The worst are its only two of transition metals: Ti(NMe2)4 with NH3 is ten million times too slow, for no known reason, and Fe(CO)4 with H2, which changes spin, 20,000 times too fast. Its 20 activation energies are off by 7 kJ/mol (42%), which missed. In that order CCSD(T), which lacks that Ti case, is off by 6%, 16%, elevenfold, eightfold and 21%. Four more cases have no calculated rate. Nearly all the rates are of silanes and germanes, and none is of Mo, W, Ru, Rh or Ir, nor of an exchange between centres, a silylation, an addition to an oxo or a transfer of O.", "In 47 random cases with a rate, most of them small, a separate search from other random starts gave one over ten times higher in 1 (2%), by 300,000 times, and over ten times lower in 2.", "DFT refines only the potential's lowest saddle for a stage, unless that fails. "], "molecules": {"MoO2(acac)2": {"spin": "singlet", "charges_e": ["Mo +0.93"], "dipole_D": 7.13, "symmetry_number": 2}, "SiH4": {"spin": "singlet", "reacting_bonds": ["Si–H 1.48 Å, order 0.96"], "charges_e": ["Si +0.29"], "dipole_D": 0.0, "symmetry_number": 12}, "MoH(O)(SiH3O)(acac)2": {"spin": "singlet", "reacting_bonds": ["Mo–H 1.64 Å, order 0.95", "Si–O 1.63 Å, order 1.12"], "charges_e": ["Mo +0.87", "Si +0.34"], "dipole_D": 5.91, "symmetry_number": 1}}, "the_parted_bond_in_the_product": "Si–H 4.30 Å, order 0.00", "reaction_enthalpy_at_298_K_kJ_mol": {"ωB97M-V": -22.9, "PW6B95-D3(BJ)": -15.9, "PBE0-D3(BJ)": -12.3, "r²SCAN-D4": -10.0, "range": "12.9 kJ/mol, 84% of their mean size", "signs": "agree"}, "of_which_zero_point_kJ_mol": 13.7, "reaction_entropy_at_298_K_J_mol_K": -150.6, "ωB97M-V_reaction_free_energy_at_1_bar_kJ_mol": {"100 °C": 33.7, "200 °C": 49.3, "300 °C": 64.9, "400 °C": 80.4}, "paths": [{"whole_spin": "singlet", "tries": 184, "path": "The lowest found. A lower one may exist.", "stages": [{"saddle_between": "the reactants' complex and the product, by descents on the potential, whose saddle is like this one", "imaginary_mode_cm-1": "268i", "enthalpy_over_the_free_reactants_at_298_K_kJ_mol": {"ωB97M-V": 124.5, "PW6B95-D3(BJ)": 115.3, "PBE0-D3(BJ)": 116.1, "r²SCAN-D4": 107.4, "range": "17.1 kJ/mol, 15% of their mean size", "signs": "agree"}, "of_which_zero_point_kJ_mol": 8.7, "entropy_at_298_K_J_mol_K": -152.6, "parting": ["Si–H 1.57 Å, order 0.58"], "forming": ["Mo–H 1.91 Å, order 0.38", "Si–O 2.01 Å, order 0.47"], "other_bonds_between_the_two": ["Mo–Si 2.83 Å, order 0.29"], "charge_on_the_first_reactants_atoms_e": 0.07, "structure_Å": "Mo 0.00 0.00 0.00; C 2.09 -1.37 -3.54; H 1.87 -0.40 -4.00; H 1.98 -2.17 -4.29; H 3.13 -1.34 -3.18; C 1.17 -1.57 -2.36; O 1.32 -0.70 -1.43; C 0.29 -2.63 -2.29; H 0.22 -3.34 -3.11; C -0.34 -2.92 -1.06; C -1.05 -4.23 -0.84; H -0.58 -4.74 0.02; H -2.09 -4.03 -0.58; H -1.00 -4.88 -1.73; O -0.32 -2.14 -0.07; C 4.11 0.38 1.64; H 3.85 0.52 2.70; H 4.29 -0.70 1.49; H 5.03 0.94 1.40; C 2.94 0.80 0.79; O 1.85 0.19 1.03; C 3.08 1.80 -0.18; H 4.05 2.28 -0.30; C 2.01 2.23 -0.98; C 2.20 3.36 -1.96; H 1.49 4.16 -1.72; H 1.97 3.00 -2.97; H 3.23 3.76 -1.94; O 0.84 1.74 -0.96; O -1.30 0.26 -1.01; O -0.69 -0.38 1.55; Si -1.20 1.49 2.09; H -2.59 0.99 2.06; H -0.31 1.27 3.25; H -1.43 2.99 2.15; H -0.42 1.71 0.75"}]}], "rates": {"°C": [100, 200, 300, 400], "log10_rate_constant_cm3_per_molecule_and_s": {"ωB97M-V": [-31.9, -28.1, -25.6, -23.8], "PW6B95-D3(BJ)": [-30.6, -27.0, -24.7, -23.1], "PBE0-D3(BJ)": [-30.7, -27.1, -24.8, -23.1], "r²SCAN-D4": [-29.5, -26.2, -24.0, -22.5], "range": [2.4, 1.9, 1.6, 1.3]}, "ωB97M-V_log10_chance_per_collision": [-22.5, -18.7, -16.3, -14.5], "ωB97M-V_limited_at_300_°C_by": "a saddle", "ωB97M-V_tunnelling_factor_at_the_highest_saddle": [1.0, 1.0, 1.0, 1.0]}, "doubts": ["A single product has to lose its energy in collisions, so at a reactor's low pressure the rate can be far lower, or the product may fall apart in another way."], "run_times": ["search over shapes, conformers and spins, with the learned potential OrbMol-v2, 2 runs (31 to 36 atoms): 189 to 253 s each on 16 vCPUs (AMD EPYC).", "ωB97X-D3(BJ) relaxations and vibrations, and single points in four functionals, in PySCF, 2 runs (31 to 36 atoms): 3,719 to 14,712 s each on 32 vCPUs (AMD EPYC).", "search over shapes, conformers and spins, with the learned potential OrbMol-v2 (5 atoms): 13 s on 4 vCPUs (Intel Xeon).", "ωB97X-D3(BJ) relaxations and vibrations, and single points in four functionals, in PySCF (5 atoms): 24 s on 4 vCPUs (AMD EPYC).", "search for a reaction's path, with the learned potential OrbMol-v2, 2 runs (36 atoms): 894 to 1,830 s each on 16 vCPUs (AMD EPYC, Intel Xeon).", "ωB97X-D3(BJ) saddle search and vibrations, and single points in four functionals, in PySCF (36 atoms): 5,252 s on 32 vCPUs (AMD EPYC)."]}